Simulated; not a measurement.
{"material": "C2/m AlNbO₄(110) on F-43m CuCl(110)", "family": "junctions of semiconductors and insulators", "design": {"substrate": "CuCl", "film": "AlNbO4", "fit": 1}, "method": "One abrupt interface between two stoichiometric slabs in vacuum, at 0 K, with the film strained to the substrate. Indices are on the axes of each space group's standard setting. Each crystal was relaxed beforehand in r²SCAN+rVV10 in VASP. The learned potential PET-MAD ranked its faces and endings, and with D3 chose the arrangement, and but for magnetic metals and some other magnets set the film's thinning and inner displacements and each slab's far face, which DFT holds as they are. r²SCAN+rVV10 in our DFT code (PAW, 480 eV, dipole correction) relaxed up to 6 Å on each side of the interface, and the same atoms of each slab alone, for up to three pairs of endings. The values are those of the pair with the highest work of separation less the cost of its two cuts, which is the potential's less what the bare slabs gain in DFT. Band edges are those of the unstrained bulk crystals in HSE06, plus any spin–orbit shift from r²SCAN in VASP, lined up by the atoms' potentials in each slab's middle, and followed to the interface along any field there.", "check_against_measurements": {"summary": "The valence offsets were compared with published measurements on 103 pairs, whatever face was measured, and the conduction offsets on 40, many of them derived from measured gaps. They were 0.91 and 0.93 eV off (root mean square). Half of the valence offsets were within 0.38 eV, but 19 missed by over 1 eV, and the worst by 3.9 eV. Sorted afterwards, those with a face that is said to be made neutral by a partly filled plane, or with a warning of a field, did no better than predicting no change, and those with a gap of over 6 eV were about 1.2 eV off. The work and the dipole are unchecked. About a fifth of the library was added after this comparison: most of its magnets, ordered alloys and semimetals, every crystal of over 24 atoms, and those with Pr, Nd or a noble gas.", "properties": {"valence offset": {"bar": "missed, with a mean error in a change of 0.92 eV, against a bar of 0.35 and 1.76 for predicting no change", "least_change_taken_as_resolved": "0.95 eV"}, "conduction offset": {"bar": "missed, with a mean error in a change of 0.70 eV, against a bar of 0.35 and 1.42 for predicting no change", "least_change_taken_as_resolved": "0.95 eV"}}}, "known_limit": "Our DFT code often warns that a k-mesh, which is shifted off Γ, lacks the crystal's symmetry. For 107 bulk crystals with that warning, the HSE06 gaps were within 0.1 eV of VASP's. Its effect on the slabs is untested.", "warnings": ["Nothing tests how far the two crystals would react in time, or whether this interface could be grown. Other faces, endings or oxygen contents can give very different values."], "caution": "Some of these results are doubtful; see the notes after them.", "substrate": {"formula": "CuCl", "space_group": "F-43m", "lattice_lengths_A": [5.329, 5.329, 5.329], "face": "(110)", "cells_in_the_ending": 1, "outer_planes_before_relaxing": "CuCl, CuCl at 1.9 Å", "on_the_relaxed_bare_face": "each element's outermost atom lies at a depth of 0.0 Å for Cl and 1.1 Å for Cu", "hse06_gap_eV": 2.36, "r2scan_rvv10_gap_without_spin_orbit_coupling_eV": 0.94, "spin_orbit_coupling_included": true, "bare_ionisation_energy_eV": 5.84, "bare_electron_affinity_eV": 3.48}, "film": {"formula": "AlNbO4", "space_group": "C2/m", "lattice_lengths_A": [12.107, 3.755, 6.469], "face": "(110)", "cells_in_the_ending": 1, "outer_planes_before_relaxing": "O, AlO at 0.4 Å, NbO₂ at 0.9 Å, NbO₂ at 1.6 Å", "on_the_relaxed_bare_face": "each element's outermost atom lies at a depth of 0.0 Å for O, 0.7 Å for Al and 0.9 Å for Nb", "note": "The lattice lengths are the unstrained crystal's, and the bare levels the strained film's.", "hse06_gap_eV": 5.12, "r2scan_rvv10_gap_without_spin_orbit_coupling_eV": 4.04, "spin_orbit_coupling_included": true, "bare_ionisation_energy_eV": 8.36, "bare_electron_affinity_eV": 3.24}, "fit": "1 cell of AlNbO₄(110) on 2 of CuCl(110), with [1-10] along [1-1-2], in 40.2 Å² and 120 atoms; the film is strained by +3.8% and −1.3% in the plane and −1.1% along its normal", "values": {"valence_offset_eV": -3.66, "conduction_offset_eV": -0.91, "work_of_separation_J_per_m2": 0.61, "shortest_distance_across_A": 1.88, "interface_dipole_eV": -1.15, "alignment": "staggered (type II), with the lower conduction edge in AlNbO₄ and the higher valence edge in CuCl"}, "standard_errors": {}, "definitions": {"valence_offset_eV": "The film's valence edge less the substrate's.", "conduction_offset_eV": "The film's conduction edge less the substrate's.", "work_of_separation_J_per_m2": "The energy to part the interface into two relaxed slabs, with the film still strained.", "shortest_distance_across_A": "The shortest distance between an atom of the substrate and one of the film.", "interface_dipole_eV": "How far joining raises the film's levels against the substrate's, from where a common vacuum level puts them."}, "search": ["the learned potential PET-MAD, with D3's dispersion, relaxed 32 placings, and has a work of separation of 0.70 J/m² for this one", "CuCl ends, before relaxing and in one cell of its face, in CuCl, CuCl at 1.9 Å", "AlNbO₄ ends, before relaxing and in one cell of its face, in O, AlO at 0.4 Å, NbO₂ at 0.9 Å, NbO₂ at 1.6 Å"], "other_endings": [], "bonding": "shortest distance across 1.88 Å (O–Cu, the film's atom first); contacts within 1.17 times their covalent radii and 0.7 Å of both atoms' shortest: O–Cu 5.0 per nm² at 1.88–1.90 Å, Nb–Cl 2.5 per nm² at 2.44 Å", "structure": {"cell_A": [[3.768, 5.329, 0.0], [-3.768, 5.329, 0.0], [0.0, 0.0, 56.0]], "symbols": "Cu Cl Cu Cl Cu Cl Cu Cl Cu Cl Cu Cl Cu Cl Cu Cl Cu Cl Cu Cl Cu Cl Cu Cl Cu Cl Cu Cl Cu Cl Cu Cl Cu Cl Cu Cl Cu Cl Cu Cl Cu Cl Cu Cl Cu Cl Cu Cl O O Al O Nb O O Nb O Al O O O O Al O Nb O O Nb O Al O O O O Al O Nb O O Nb O Al O O O O Al O Nb O O Nb O Al O O O O Al O Nb O O Nb O Al O O O O Al O Nb O O Nb O Al O O", "substrate_atoms": 48, "positions_from_the_learned_potential_A": [[1.9, 2.87, 7.6], [0.01, 3.62, 6.53], [0.02, 9.81, 8.57], [-1.88, 6.17, 8.67], [-1.89, 7.87, 10.14], [-0.0, 3.78, 10.7], [0.0, 0.0, 12.39], [-1.88, 6.66, 12.39], [-1.88, 7.99, 14.28], [0.0, 4.0, 14.28], [0.0, 0.0, 16.16], [-1.88, 6.66, 16.16], [-1.88, 7.99, 18.04], [0.0, 4.0, 18.04], [0.0, 0.0, 19.93], [-1.88, 6.66, 19.93], [1.88, 2.66, 21.81], [0.0, 4.0, 21.81], [-3.67, 5.44, 23.81], [-1.91, 6.8, 23.75], [1.81, 4.25, 26.74], [-0.39, 4.17, 25.83], [3.19, 5.82, 28.26], [-2.1, 7.61, 27.83], [-1.87, 2.87, 7.6], [0.01, 8.95, 6.53], [0.02, 4.48, 8.57], [1.89, 6.17, 8.67], [1.88, 7.87, 10.14], [-0.0, 9.11, 10.7], [0.0, 5.33, 12.39], [1.88, 6.66, 12.39], [1.88, 7.99, 14.28], [0.0, 9.33, 14.28], [0.0, 5.33, 16.16], [1.88, 6.66, 16.16], [1.88, 7.99, 18.04], [0.0, 9.33, 18.04], [0.0, 5.33, 19.93], [1.88, 6.66, 19.93], [1.88, 7.99, 21.81], [0.0, 9.33, 21.81], [-0.92, 4.75, 23.73], [1.76, 6.36, 23.43], [-1.25, 2.41, 24.9], [-0.05, 9.16, 25.46], [0.52, 8.86, 27.57], [1.67, 6.51, 26.93], [-0.5, 3.26, 49.47], [0.16, 0.57, 49.09], [2.41, 7.07, 48.83], [0.81, 8.05, 49.04], [-0.38, 9.36, 48.57], [1.57, 5.38, 48.72], [1.9, 2.88, 48.15], [0.12, 4.25, 48.06], [-1.19, 5.5, 47.82], [-2.58, 6.62, 47.6], [-0.54, 2.18, 47.25], [0.14, 9.85, 46.91], [0.54, 4.09, 46.02], [-2.54, 6.62, 45.69], [-0.38, 2.37, 45.41], [-1.9, 3.33, 45.12], [0.56, 9.87, 45.02], [2.59, 6.04, 44.9], [-0.88, 8.8, 44.52], [1.13, 4.96, 44.37], [-0.17, 6.18, 44.24], [-1.69, 7.18, 44.02], [0.45, 2.9, 43.79], [-2.63, 5.48, 43.46], [1.48, 4.76, 42.46], [-1.6, 7.35, 42.12], [0.54, 3.07, 41.9], [-0.98, 4.06, 41.67], [-2.29, 5.28, 41.55], [-0.28, 1.44, 41.4], [0.05, 9.53, 40.98], [2.06, 5.69, 40.84], [0.76, 6.91, 40.71], [-0.76, 7.91, 40.49], [1.38, 3.62, 40.26], [-1.7, 6.21, 39.92], [2.41, 5.49, 38.93], [-0.67, 8.08, 38.59], [1.47, 3.8, 38.36], [-0.05, 4.79, 38.14], [-1.36, 6.01, 38.01], [0.65, 2.17, 37.87], [-2.78, 4.93, 37.45], [2.99, 6.42, 37.3], [1.69, 7.64, 37.18], [0.17, 8.64, 36.96], [2.31, 4.35, 36.73], [-0.77, 6.94, 36.39], [-0.43, 0.9, 35.39], [0.26, 8.81, 35.06], [2.4, 4.53, 34.83], [0.88, 5.52, 34.61], [-0.43, 6.74, 34.48], [1.6, 2.91, 34.32], [-1.87, 5.66, 33.94], [0.17, 1.83, 33.82], [-1.16, 3.03, 33.7], [-2.67, 4.02, 33.48], [3.23, 5.09, 33.19], [0.17, 7.63, 32.81], [0.53, 1.7, 31.88], [-2.54, 4.2, 31.63], [3.32, 5.23, 31.36], [1.88, 6.29, 30.99], [0.55, 7.5, 30.87], [2.53, 3.61, 30.78], [-0.88, 6.36, 30.32], [1.11, 2.5, 30.24], [-0.18, 3.75, 30.01], [-1.73, 4.71, 30.1], [-3.27, 5.77, 29.78], [1.14, 8.56, 29.34]], "relaxed_positions_A": [[1.9, 2.87, 7.6], [0.01, 3.62, 6.53], [0.02, 9.81, 8.57], [-1.88, 6.17, 8.67], [-1.89, 7.87, 10.14], [-0.0, 3.78, 10.7], [0.0, 0.0, 12.39], [-1.88, 6.66, 12.39], [-1.88, 7.99, 14.28], [0.0, 4.0, 14.28], [0.0, 0.0, 16.16], [-1.88, 6.66, 16.16], [-1.88, 7.99, 18.04], [0.0, 4.0, 18.04], [0.0, 0.0, 19.93], [-1.88, 6.66, 19.93], [1.88, 2.66, 21.81], [0.0, 4.0, 21.81], [-3.64, 5.43, 23.69], [-1.93, 6.85, 23.8], [1.81, 4.27, 26.69], [-0.4, 4.16, 25.85], [3.16, 5.8, 28.25], [-2.11, 7.62, 27.83], [-1.87, 2.87, 7.6], [0.01, 8.95, 6.53], [0.02, 4.48, 8.57], [1.89, 6.17, 8.67], [1.88, 7.87, 10.14], [-0.0, 9.11, 10.7], [0.0, 5.33, 12.39], [1.88, 6.66, 12.39], [1.88, 7.99, 14.28], [0.0, 9.33, 14.28], [0.0, 5.33, 16.16], [1.88, 6.66, 16.16], [1.88, 7.99, 18.04], [0.0, 9.33, 18.04], [0.0, 5.33, 19.93], [1.88, 6.66, 19.93], [1.88, 7.99, 21.81], [0.0, 9.33, 21.81], [-0.9, 4.83, 23.71], [1.73, 6.32, 23.45], [-1.26, 2.52, 24.74], [-0.04, 9.21, 25.47], [0.5, 8.85, 27.57], [1.62, 6.53, 26.99], [-0.48, 3.27, 49.46], [0.17, 0.58, 49.08], [2.42, 7.08, 48.82], [0.83, 8.06, 49.04], [-0.37, 9.37, 48.57], [1.58, 5.39, 48.72], [1.92, 2.89, 48.15], [0.13, 4.26, 48.05], [-1.17, 5.51, 47.82], [-2.57, 6.62, 47.59], [-0.53, 2.18, 47.24], [0.15, 9.85, 46.91], [0.55, 4.09, 46.02], [-2.53, 6.62, 45.69], [-0.37, 2.37, 45.4], [-1.89, 3.33, 45.12], [0.57, 9.87, 45.01], [2.6, 6.04, 44.9], [-0.86, 8.81, 44.51], [1.14, 4.97, 44.36], [-0.16, 6.19, 44.24], [-1.68, 7.18, 44.02], [0.46, 2.9, 43.79], [-2.62, 5.49, 43.45], [1.49, 4.77, 42.45], [-1.59, 7.36, 42.12], [0.55, 3.07, 41.89], [-0.97, 4.07, 41.67], [-2.28, 5.29, 41.54], [-0.27, 1.45, 41.4], [0.07, 9.54, 40.98], [2.08, 5.7, 40.83], [0.77, 6.92, 40.7], [-0.75, 7.91, 40.48], [1.39, 3.63, 40.26], [-1.69, 6.22, 39.92], [2.42, 5.5, 38.92], [-0.66, 8.09, 38.58], [1.48, 3.8, 38.36], [-0.04, 4.8, 38.13], [-1.35, 6.02, 38.01], [0.66, 2.18, 37.86], [-2.77, 4.94, 37.45], [3.01, 6.43, 37.3], [1.7, 7.65, 37.17], [0.18, 8.64, 36.95], [2.32, 4.36, 36.72], [-0.76, 6.95, 36.39], [-0.42, 0.9, 35.39], [0.27, 8.82, 35.05], [2.41, 4.53, 34.82], [0.89, 5.53, 34.6], [-0.42, 6.75, 34.48], [1.61, 2.91, 34.33], [-1.86, 5.67, 33.94], [0.18, 1.83, 33.78], [-1.14, 3.03, 33.7], [-2.66, 4.01, 33.46], [3.24, 5.09, 33.19], [0.19, 7.64, 32.83], [0.53, 1.69, 31.86], [-2.53, 4.2, 31.62], [3.32, 5.25, 31.34], [1.88, 6.3, 31.01], [0.55, 7.52, 30.85], [2.54, 3.61, 30.78], [-0.89, 6.37, 30.33], [1.12, 2.5, 30.2], [-0.18, 3.75, 30.0], [-1.73, 4.71, 30.09], [-3.26, 5.77, 29.76], [1.14, 8.56, 29.34]], "largest_force_eV_per_A": 0.017}, "notes_on_the_results": {"warnings": ["The joined cell has rearranged, moving an atom of Cu in CuCl by 3.6 Å, and another search could end elsewhere."]}, "run_times": ["structure search with the learned potential PET-MAD and D3 (120 atoms): 384 s on 16 vCPUs (Intel Xeon).", "r²SCAN+rVV10 potentials and edges of a bulk crystal in our DFT code, 2 runs (2 to 12 atoms): 4 to 6 s each on 16 vCPUs (AMD EPYC).", "HSE06 band edges of a bulk crystal in our DFT code, 2 runs (2 to 12 atoms): 5 to 10 s each on 16 vCPUs (AMD EPYC).", "r²SCAN+rVV10 relaxation of a slab in our DFT code, 3 runs (48 to 120 atoms): 56 to 593 s each on 16 vCPUs (Intel Xeon).", "r²SCAN+rVV10 single point of a slab in our DFT code, 3 runs (48 to 120 atoms): 33 to 588 s each on 16 vCPUs (Intel Xeon)."]}